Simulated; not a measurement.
{"series": "Wet etching of GeH₂(SiH₃)–SiH₃ by OH⁻", "what_changes": "the number of explicit waters", "about": "These values are gathered from the members' own records, and the series may have further members that aren't given here. A pair of members is compared in the methods that have both. The methods disagree on it if two put it in opposite orders, each by more than any stated margin, and it's otherwise too close to tell if one is within that margin. Signs are counted likewise. A percentage is null where the mean size is within the margin. Agreement between methods doesn't show that they're right.", "quantities": [{"quantity": "the free-energy barrier at 25 °C, in kJ/mol, as the largest rise from the separate reactants, their complex or an intermediate", "methods_and_checks": ["Each cluster is a free molecule, whose name gives the bond that breaks after a dash, or as atoms 1 and 2 of its SMILES, and one step's rate isn't a film's etch rate. The functionals' values are def2-TZVPD single points by PySCF 2.15.1, in SMD water unless another continuum is named, on B3LYP-D4's structures, which a learned potential proposed, and with B3LYP-D4's vibrations. Any CCSD(T) is Psi4 1.11's DLPNO, with MP2's correction to the basis limit and ωB97M-V's solvation. The separate reactants are the cluster alone, and the etchant with its waters, each at 1 mol/L but for water, which is pure. Every method's barrier is along the path whose top is the lowest found by ωB97M-V, though it may start from a minimum beside that path, and every method's highest free energy is on that same path, which needn't be the lowest by the other methods. These calculations missed their check against measurements. ωB97M-V's barriers are 13 kJ/mol (17%) off on average for molecules in water, and order 49 of 53 clearly different pairs rightly, but its differences are about as far off as the measured ones are large. Against films' etch rates it's 27 kJ/mol (30%) off for Si, Ge and their compounds, and 44 (54%) too low for metals' oxides. It orders only 24 of 35 clear pairs of films rightly, and wrongly makes nitride faster than silica in dilute HF, and Ge slower than Si in H₂O₂.", {"for": ["no further water molecules", "1 further water molecule"], "about": "The continuum alone hydrates a small ion too weakly, so with few waters the separate reactants lie too high, by tens of kJ/mol where there are none, and the levels above them are too low. The barrier can still be much higher, with so little water to carry a proton or hydrate the group that leaves."}, "Water's own path also runs in such a bath, so a barrier above water's doesn't mean that this etchant slows the step."], "members": [{"member": "no further water molecules", "note": "Direct.", "ωB97M-V": 77.8, "PBE0-D3(BJ)": 71.9, "r²SCAN-D4": 68.8, "LC-ωPBE-D3(BJ)": 86.6, "CCSD(T)": 83.4, "ωB97M-V in C-PCM": 54.1}, {"member": "1 further water molecule", "note": "Direct.", "ωB97M-V": 96.7, "PBE0-D3(BJ)": 92.3, "r²SCAN-D4": 83.3, "LC-ωPBE-D3(BJ)": 105.6, "CCSD(T)": 101.8, "ωB97M-V in C-PCM": 80.3}, {"member": "2 further water molecules", "note": "Direct.", "ωB97M-V": 104.1, "PBE0-D3(BJ)": 102.8, "r²SCAN-D4": 103.3, "LC-ωPBE-D3(BJ)": 114.2, "CCSD(T)": 113.6, "ωB97M-V in C-PCM": 98.0}, {"member": "3 further water molecules", "note": "Direct.", "ωB97M-V": 121.0, "PBE0-D3(BJ)": 125.1, "r²SCAN-D4": 127.5, "LC-ωPBE-D3(BJ)": 135.7, "CCSD(T)": 127.1, "ωB97M-V in C-PCM": 116.8}, {"member": "4 further water molecules", "note": "Direct.", "ωB97M-V": 126.3, "PBE0-D3(BJ)": 126.4, "r²SCAN-D4": 131.6, "LC-ωPBE-D3(BJ)": 137.7, "ωB97M-V in C-PCM": 121.4}, {"member": "6 further water molecules", "note": "Direct.", "ωB97M-V": 128.0, "PBE0-D3(BJ)": 126.5, "r²SCAN-D4": 131.5, "LC-ωPBE-D3(BJ)": 140.1, "ωB97M-V in C-PCM": 122.2}], "agreement": {"margin": 4.0, "all methods": {"on_each_member's_sign": {"agree": 6, "disagree": 0}, "on_each_pair's_order": {"agree": 12, "disagree": 0, "too_close_to_tell": 3}}, "PBE0-D3(BJ) against ωB97M-V": {"on_each_member's_sign": {"agree": 6, "disagree": 0}, "on_each_pair's_order": {"agree": 12, "disagree": 0, "too_close_to_tell": 3}, "mean_difference": -1.48, "mean_absolute_difference_as_percent_of_the_mean_size": 2.6, "mean_absolute_difference_in_changes_between_members_as_percent_of_their_mean_size": 17.9}, "r²SCAN-D4 against ωB97M-V": {"on_each_member's_sign": {"agree": 6, "disagree": 0}, "on_each_pair's_order": {"agree": 13, "disagree": 0, "too_close_to_tell": 2}, "mean_difference": -1.32, "mean_absolute_difference_as_percent_of_the_mean_size": 5.9, "mean_absolute_difference_in_changes_between_members_as_percent_of_their_mean_size": 41.1}, "LC-ωPBE-D3(BJ) against ωB97M-V": {"on_each_member's_sign": {"agree": 6, "disagree": 0}, "on_each_pair's_order": {"agree": 13, "disagree": 0, "too_close_to_tell": 2}, "mean_difference": 11.0, "mean_absolute_difference_as_percent_of_the_mean_size": 10.1, "mean_absolute_difference_in_changes_between_members_as_percent_of_their_mean_size": 11.3}, "ωB97M-V in C-PCM against ωB97M-V": {"on_each_member's_sign": {"agree": 6, "disagree": 0}, "on_each_pair's_order": {"agree": 14, "disagree": 0, "too_close_to_tell": 1}, "mean_difference": -10.2, "mean_absolute_difference_as_percent_of_the_mean_size": 9.3, "mean_absolute_difference_in_changes_between_members_as_percent_of_their_mean_size": 37.1}, "CCSD(T) against ωB97M-V": {"on_each_member's_sign": {"agree": 4, "disagree": 0}, "on_each_pair's_order": {"agree": 6, "disagree": 0}, "mean_difference": 6.57, "mean_absolute_difference_as_percent_of_the_mean_size": 6.6, "mean_absolute_difference_in_changes_between_members_as_percent_of_their_mean_size": 10.0}}}, {"quantity": "the path's highest free energy above the separate reactants at 25 °C, in kJ/mol", "methods_and_checks": ["Each cluster is a free molecule, whose name gives the bond that breaks after a dash, or as atoms 1 and 2 of its SMILES, and one step's rate isn't a film's etch rate. The functionals' values are def2-TZVPD single points by PySCF 2.15.1, in SMD water unless another continuum is named, on B3LYP-D4's structures, which a learned potential proposed, and with B3LYP-D4's vibrations. Any CCSD(T) is Psi4 1.11's DLPNO, with MP2's correction to the basis limit and ωB97M-V's solvation. The separate reactants are the cluster alone, and the etchant with its waters, each at 1 mol/L but for water, which is pure. Every method's barrier is along the path whose top is the lowest found by ωB97M-V, though it may start from a minimum beside that path, and every method's highest free energy is on that same path, which needn't be the lowest by the other methods. These calculations missed their check against measurements. ωB97M-V's barriers are 13 kJ/mol (17%) off on average for molecules in water, and order 49 of 53 clearly different pairs rightly, but its differences are about as far off as the measured ones are large. Against films' etch rates it's 27 kJ/mol (30%) off for Si, Ge and their compounds, and 44 (54%) too low for metals' oxides. It orders only 24 of 35 clear pairs of films rightly, and wrongly makes nitride faster than silica in dilute HF, and Ge slower than Si in H₂O₂.", {"for": ["no further water molecules", "1 further water molecule"], "about": "The continuum alone hydrates a small ion too weakly, so with few waters the separate reactants lie too high, by tens of kJ/mol where there are none, and the levels above them are too low. The barrier can still be much higher, with so little water to carry a proton or hydrate the group that leaves."}, "Water's own path also runs in such a bath, so a barrier above water's doesn't mean that this etchant slows the step."], "members": [{"member": "no further water molecules", "ωB97M-V": 77.8, "PBE0-D3(BJ)": 71.9, "r²SCAN-D4": 68.8, "LC-ωPBE-D3(BJ)": 86.6, "CCSD(T)": 83.4, "ωB97M-V in C-PCM": 54.1}, {"member": "1 further water molecule", "ωB97M-V": 96.7, "PBE0-D3(BJ)": 92.3, "r²SCAN-D4": 83.3, "LC-ωPBE-D3(BJ)": 105.6, "CCSD(T)": 101.8, "ωB97M-V in C-PCM": 80.3}, {"member": "2 further water molecules", "ωB97M-V": 104.1, "PBE0-D3(BJ)": 102.8, "r²SCAN-D4": 103.3, "LC-ωPBE-D3(BJ)": 114.2, "CCSD(T)": 113.6, "ωB97M-V in C-PCM": 98.0}, {"member": "3 further water molecules", "ωB97M-V": 121.0, "PBE0-D3(BJ)": 125.1, "r²SCAN-D4": 127.5, "LC-ωPBE-D3(BJ)": 135.7, "CCSD(T)": 127.1, "ωB97M-V in C-PCM": 116.8}, {"member": "4 further water molecules", "ωB97M-V": 126.3, "PBE0-D3(BJ)": 126.4, "r²SCAN-D4": 131.6, "LC-ωPBE-D3(BJ)": 137.7, "ωB97M-V in C-PCM": 121.4}, {"member": "6 further water molecules", "ωB97M-V": 128.0, "PBE0-D3(BJ)": 126.5, "r²SCAN-D4": 131.5, "LC-ωPBE-D3(BJ)": 140.1, "ωB97M-V in C-PCM": 122.2}], "agreement": {"margin": 4.0, "all methods": {"on_each_member's_sign": {"agree": 6, "disagree": 0}, "on_each_pair's_order": {"agree": 12, "disagree": 0, "too_close_to_tell": 3}}, "PBE0-D3(BJ) against ωB97M-V": {"on_each_member's_sign": {"agree": 6, "disagree": 0}, "on_each_pair's_order": {"agree": 12, "disagree": 0, "too_close_to_tell": 3}, "mean_difference": -1.48, "mean_absolute_difference_as_percent_of_the_mean_size": 2.6, "mean_absolute_difference_in_changes_between_members_as_percent_of_their_mean_size": 17.9}, "r²SCAN-D4 against ωB97M-V": {"on_each_member's_sign": {"agree": 6, "disagree": 0}, "on_each_pair's_order": {"agree": 13, "disagree": 0, "too_close_to_tell": 2}, "mean_difference": -1.32, "mean_absolute_difference_as_percent_of_the_mean_size": 5.9, "mean_absolute_difference_in_changes_between_members_as_percent_of_their_mean_size": 41.1}, "LC-ωPBE-D3(BJ) against ωB97M-V": {"on_each_member's_sign": {"agree": 6, "disagree": 0}, "on_each_pair's_order": {"agree": 13, "disagree": 0, "too_close_to_tell": 2}, "mean_difference": 11.0, "mean_absolute_difference_as_percent_of_the_mean_size": 10.1, "mean_absolute_difference_in_changes_between_members_as_percent_of_their_mean_size": 11.3}, "ωB97M-V in C-PCM against ωB97M-V": {"on_each_member's_sign": {"agree": 6, "disagree": 0}, "on_each_pair's_order": {"agree": 14, "disagree": 0, "too_close_to_tell": 1}, "mean_difference": -10.2, "mean_absolute_difference_as_percent_of_the_mean_size": 9.3, "mean_absolute_difference_in_changes_between_members_as_percent_of_their_mean_size": 37.1}, "CCSD(T) against ωB97M-V": {"on_each_member's_sign": {"agree": 4, "disagree": 0}, "on_each_pair's_order": {"agree": 6, "disagree": 0}, "mean_difference": 6.57, "mean_absolute_difference_as_percent_of_the_mean_size": 6.6, "mean_absolute_difference_in_changes_between_members_as_percent_of_their_mean_size": 10.0}}}]}